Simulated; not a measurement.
{"material": "amorphous Si₁₈S₈₂", "family": "chalcogenide glasses", "design": {"Ge": 0, "As": 0, "Sb": 0, "Si": 18, "Ga": 0, "chalcogens": {"S": 100}}, "nominal_atomic_percent": {"Si": 18, "S": 82.0}, "method": "One small cell of this glass, which a learned potential quenched from the melt. r²SCAN-D3 in the DFT code relaxed the atoms without spin, in a cell whose volume the potential had set, and HSE06 was run on the result. A gap lies between a cell's highest filled and lowest empty levels at Γ. The gap without tail states leaves about four orbitals per hundred atoms out of each band. The formation energy is from the elements' crystals, with no correction. The quench is many orders of magnitude faster than any real melt's, and the glass has no hydrogen or pores, so a deposited film may be denser or lighter. This composition may crystallise or unmix when it is really melted. In tests r²SCAN-D3 lowered the potential's resting cells by 20 to 75 meV/atom, so the potential's structures are approximate.", "check_against_measurements": "None of these values has been checked against measurements.", "atoms_in_the_cell": {"S": 67, "Si": 15}, "shows_crystalline_order": false, "formation_energy_ev_per_atom": -0.309, "r2scan_gap_ev": 2.135, "r2scan_gap_without_tail_states_ev": 2.626, "hse06_gap_ev": 2.943, "hse06_gap_without_tail_states_ev": 3.446, "relaxation": {"converged": true, "steps": 19, "energy_change_ev": -2.521, "largest_force_left_ev_per_angstrom": 0.048}, "structure_from_the_learned_potential": {"cubic_cell_side_angstrom": 13.463, "positions_angstrom": {"S": [[6.271, 4.506, 0.553], [12.09, 0.012, 7.519], [11.556, 4.434, 0.038], [11.402, 4.152, 4.785], [7.582, 2.293, 11.065], [10.52, 1.196, 11.906], [2.682, 8.849, 10.678], [5.954, 4.566, 8.745], [4.816, 8.944, 0.086], [2.585, 4.564, 9.163], [7.893, 6.483, 5.76], [0.512, 5.647, 6.249], [10.053, 10.138, 8.166], [0.86, 9.957, 13.249], [8.777, 12.958, 9.324], [11.56, 3.167, 1.679], [2.005, 0.466, 9.791], [0.712, 11.566, 11.97], [10.337, 4.063, 9.694], [1.47, 12.992, 1.707], [0.382, 12.755, 6.672], [10.212, 7.814, 10.846], [5.84, 9.329, 10.155], [12.297, 12.666, 9.412], [13.183, 5.433, 10.403], [8.543, 6.772, 3.822], [9.558, 4.532, 12.984], [12.868, 7.378, 6.533], [1.6, 4.918, 10.961], [1.22, 3.346, 3.439], [4.902, 6.472, 3.219], [6.198, 11.838, 1.751], [4.731, 2.945, 2.931], [5.841, 12.787, 3.576], [3.675, 1.054, 8.74], [5.104, 1.202, 13.389], [6.464, 7.713, 0.461], [10.577, 11.091, 11.705], [5.167, 11.811, 7.666], [2.215, 9.703, 3.103], [5.109, 13.142, 9.225], [7.678, 8.608, 3.383], [7.727, 12.44, 12.461], [2.844, 5.243, 0.913], [13.39, 6.19, 2.6], [4.827, 6.207, 11.402], [3.398, 10.738, 7.783], [3.973, 10.198, 3.994], [0.816, 10.24, 4.51], [12.452, 0.627, 4.063], [12.712, 4.048, 6.385], [12.543, 8.886, 13.374], [4.075, 7.358, 7.848], [5.553, 4.415, 6.709], [3.119, 6.204, 4.261], [7.848, 1.518, 1.66], [12.96, 9.125, 9.807], [0.29, 1.463, 12.359], [11.12, 6.882, 7.551], [3.935, 12.267, 4.034], [12.579, 10.709, 3.426], [7.914, 8.811, 1.364], [12.338, 3.615, 9.86], [11.828, 12.814, 0.87], [7.381, 4.49, 5.817], [2.231, 1.363, 11.67], [0.756, 0.599, 5.159]], "Si": [[6.024, 2.545, 1.298], [1.834, 5.281, 2.784], [4.325, 5.841, 9.358], [4.669, 4.811, 1.901], [4.02, 9.131, 9.041], [11.101, 8.449, 9.007], [9.553, 3.048, 11.431], [11.642, 9.259, 11.484], [6.766, 0.045, 0.558], [8.64, 0.453, 11.229], [12.765, 4.22, 3.126], [0.248, 13.073, 13.419], [10.421, 11.649, 9.652], [4.554, 8.312, 11.529], [13.029, 12.65, 2.601]]}}, "structure_relaxed_by_dft": {"cubic_cell_side_angstrom": 13.463, "positions_angstrom": {"S": [[5.64, 4.048, 0.074], [12.391, 0.293, 8.034], [11.243, 4.438, 0.047], [11.176, 4.163, 4.891], [7.474, 2.337, 10.853], [10.245, 1.252, 12.206], [3.469, 9.686, 10.774], [5.894, 5.297, 8.016], [5.668, 8.907, 13.141], [2.672, 4.607, 8.926], [8.442, 7.165, 5.328], [0.122, 5.99, 6.377], [10.208, 10.231, 8.209], [0.776, 9.649, 13.284], [8.863, 13.027, 9.344], [11.144, 3.158, 1.709], [1.86, 1.055, 10.148], [0.728, 11.453, 12.305], [10.393, 3.616, 9.584], [1.382, 12.743, 2.08], [0.225, 12.507, 6.917], [10.014, 7.805, 10.892], [6.353, 9.032, 9.442], [12.346, 12.755, 9.799], [13.1, 5.392, 10.232], [9.681, 7.416, 3.766], [9.28, 4.597, 12.916], [12.131, 7.465, 6.298], [1.538, 5.063, 10.68], [0.805, 3.24, 3.493], [4.518, 6.454, 2.669], [7.045, 11.557, 1.909], [4.624, 2.951, 2.965], [6.384, 12.218, 3.772], [3.746, 1.515, 9.641], [4.813, 0.514, 0.452], [6.89, 7.331, 0.275], [10.542, 11.043, 11.782], [5.478, 12.451, 8.327], [2.461, 9.422, 3.291], [4.884, 13.26, 10.076], [8.911, 8.873, 2.485], [7.518, 12.435, 12.329], [2.366, 4.738, 0.731], [13.044, 6.075, 2.454], [4.723, 6.352, 10.983], [4.047, 11.14, 7.556], [4.091, 9.936, 4.294], [0.927, 9.894, 4.713], [12.292, 0.357, 4.26], [12.533, 4.244, 6.468], [12.315, 8.857, 0.108], [3.391, 7.831, 7.825], [5.603, 5.584, 5.911], [2.937, 5.901, 3.928], [7.71, 1.571, 1.496], [12.928, 8.977, 10.023], [0.084, 1.353, 12.903], [10.831, 6.889, 7.791], [4.39, 12.023, 3.881], [12.739, 10.266, 3.57], [8.765, 8.101, 0.596], [12.378, 3.367, 9.991], [11.679, 12.469, 1.191], [7.41, 5.287, 5.144], [2.005, 1.494, 12.244], [0.578, 0.337, 5.438]], "Si": [[5.707, 2.27, 1.264], [1.453, 5.064, 2.608], [4.155, 6.152, 8.917], [4.306, 4.594, 1.63], [4.352, 9.469, 8.832], [11.042, 8.489, 9.135], [9.419, 3.05, 11.435], [11.517, 9.138, 11.624], [6.809, 13.286, 0.686], [8.503, 0.497, 11.231], [12.387, 4.159, 3.14], [0.143, 12.87, 0.351], [10.481, 11.693, 9.753], [5.155, 8.441, 11.129], [12.932, 12.318, 2.906]]}}, "run_times": ["a learned potential's quench at 0.5 K/ps in LAMMPS, 4 melts to a run, 4 runs (400 atoms): 5,530 to 6,713 s each on 4 vCPUs (AMD EPYC).", "a learned potential's quench of 6 small cells in LAMMPS (79 atoms): 239 s on 4 vCPUs (AMD EPYC).", "r²SCAN-D3 relaxation, 6 runs (78 to 82 atoms): 132 to 233 s each on 16 vCPUs (AMD EPYC).", "r²SCAN-D3 single point, 6 runs (78 to 82 atoms): 6 to 12 s each on 16 vCPUs (AMD EPYC).", "HSE06 single point, 6 runs (78 to 82 atoms): 14 to 61 s each on 16 vCPUs (AMD EPYC, Intel Xeon)."]}